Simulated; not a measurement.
{"formula": "Zn3Ga2(SeO3)6", "space_group": "P2_1/c", "property": "band gap", "method": {"name": "HSE06, without phonons or spin–orbit coupling, but for the values that name the coupling", "program": "dft", "known_error": "In our tests on crystals other than halides to which it gave 4 to 6 eV, HSE06 missed 14 measured band gaps by 0.4 eV on average, nearly always too narrow, and 28 edges of absorption by as much, either way."}, "notes": ["HSE06's band edges were sought on its k-mesh, at points where the ground state's bands lie at or near their edges, and where its own levels pointed to a narrower gap. So a place that symmetry doesn't fix is usually taken from those bands, and is only rough.", "Coordinates of k are in the reciprocal axes of the conventional cell."], "structure": {"cell": {"a": 12.329, "b": 8.303, "c": 7.668, "beta": 96.14}, "sites": [["Zn", "2a", 0, 0, 0], ["Zn", "4e", 0.1248, 0.1004, 0.3822], ["Ga", "4e", 0.3293, 0.5054, 0.1401], ["Se", "4e", 0.1057, 0.6805, 0.1839], ["Se", "4e", 0.2827, 0.0974, 0.0531], ["Se", "4e", 0.4549, 0.6969, 0.8647], ["O", "4e", 0.0017, 0.7404, 0.5423], ["O", "4e", 0.0242, 0.5262, 0.2392], ["O", "4e", 0.1668, 0.0399, 0.1401], ["O", "4e", 0.1805, 0.5886, 0.034], ["O", "4e", 0.2501, 0.0227, 0.8492], ["O", "4e", 0.2544, 0.1998, 0.517], ["O", "4e", 0.3661, 0.7306, 0.1974], ["O", "4e", 0.3846, 0.5288, 0.9151], ["O", "4e", 0.4517, 0.1079, 0.7563]], "relaxed_in": "r²SCAN", "starting_structure": "a guess, made by putting other elements into another crystal's structure, and relaxing or resizing it with learned potentials"}, "values": {"band_gap_eV": 5.6, "gap_type": "indirect", "valence_top_at": "Γ", "conduction_bottom_at": "near k = (0.28, 0.04, 0.28)", "least_direct_gap_eV": 5.65, "least_direct_gap_at": "near k = (0.03, 0.13, −0.1)", "band_gap_with_spin_orbit_eV": 5.58}, "ground_state": {"method": "r²SCAN", "program": "dft", "energy_above_hull_meV_per_atom": 0, "band_gap_eV": 4.56, "magnetic_order": "none"}, "notes_on_the_results": {"notes": ["At their nearest, the two edges' k-points lie 0.28 Å⁻¹ apart.", "The gap with spin–orbit coupling is HSE06's, less the 0.02 eV that the coupling takes from the gap in r²SCAN on this structure."]}, "run_times": {"this_property": ["HSE06 single point with band energies (58 atoms, 8 k-points, bands at 6 k-points): 62 s on 32 vCPUs (AMD EPYC).", "r²SCAN+SOC single point with band energies (58 atoms, 12 k-points, with a search for the band edges over many further k-points): 54 s on 16 vCPUs (AMD EPYC).", "Together these used 47 vCPU-minutes.", "Of these, the runs added for a study of the band edges with spin–orbit coupling (methods run: r²SCAN+SOC) used 14 vCPU-minutes.", "A calculation may also rest on runs that weren't added for it."]}}